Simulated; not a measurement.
{"series": "Diffusion of O along the Σ13 (510)[001] symmetric tilt boundary of metals", "what_changes": "the host", "about": "These values are gathered from the members' own records, and the series may have further members that aren't given here. A pair of members is compared in the methods that have both. The methods disagree on it if two put it in opposite orders, each by more than any stated margin, and it's otherwise too close to tell if one is within that margin. Signs are counted likewise. A percentage is null where the mean size is within the margin. Agreement between methods doesn't show that they're right.", "quantities": [{"quantity": "activation energy in the easiest direction, in eV", "methods_and_checks": ["r²SCAN forms and saddles in the DFT code, from a learned potential's search, with the other methods as single points on those structures, scaled to their own lattices. They're at 0 K, with one defect in a small periodic cell. Each activation energy counts from the lowest state in its own cell, so a boundary that binds the mover can have a higher one than the crystal and still carry more. H, B, C, N and O were made to travel only as interstitials. This sort missed its lab check, of activation energies in metals. Differences between guests in one metal were off by 0.41 eV, or 148% of their measured size. Differences between metals' self-diffusion were off by 0.50 eV, or 54% of their measured size. Most guests' measurements are of the triple product, which includes segregation, and were compared with the route's top over the guest in the perfect crystal. The median of three of our higher-energy boundaries stood for a polycrystal. Each was taken in its easiest direction, though a real polycrystal needs the harder ones too."], "members": [{"member": "Cu (fcc)", "r²SCAN": 0.38, "PBEsol": 0.33, "RPBE": 0.31}, {"member": "Mo (bcc)", "r²SCAN": 0.63, "PBEsol": 0.6, "RPBE": 0.58}, {"member": "W (bcc)", "r²SCAN": 0.86, "PBEsol": 0.74, "RPBE": 0.78}], "agreement": {"margin": 0.05, "all methods": {"on_each_member's_sign": {"agree": 3, "disagree": 0}, "on_each_pair's_order": {"agree": 3, "disagree": 0}}, "PBEsol against r²SCAN": {"on_each_member's_sign": {"agree": 3, "disagree": 0}, "on_each_pair's_order": {"agree": 3, "disagree": 0}, "mean_difference": -0.0667, "mean_absolute_difference_as_percent_of_the_mean_size": 10.7, "mean_absolute_difference_in_changes_between_members_as_percent_of_their_mean_size": 18.7}, "RPBE against r²SCAN": {"on_each_member's_sign": {"agree": 3, "disagree": 0}, "on_each_pair's_order": {"agree": 3, "disagree": 0}, "mean_difference": -0.0667, "mean_absolute_difference_as_percent_of_the_mean_size": 10.7, "mean_absolute_difference_in_changes_between_members_as_percent_of_their_mean_size": 6.2}}}, {"quantity": "segregation energy of the lowest state, in eV (negative where it's bound)", "methods_and_checks": ["r²SCAN forms and saddles in the DFT code, from a learned potential's search, with the other methods as single points on those structures, scaled to their own lattices. They're at 0 K, with one defect in a small periodic cell. Each activation energy counts from the lowest state in its own cell, so a boundary that binds the mover can have a higher one than the crystal and still carry more. H, B, C, N and O were made to travel only as interstitials. This sort missed its lab check, of activation energies in metals. Differences between guests in one metal were off by 0.41 eV, or 148% of their measured size. Differences between metals' self-diffusion were off by 0.50 eV, or 54% of their measured size. Most guests' measurements are of the triple product, which includes segregation, and were compared with the route's top over the guest in the perfect crystal. The median of three of our higher-energy boundaries stood for a polycrystal. Each was taken in its easiest direction, though a real polycrystal needs the harder ones too."], "members": [{"member": "Cu (fcc)", "r²SCAN": -1.34, "PBEsol": -1.32, "RPBE": -1.13}, {"member": "Mo (bcc)", "note": "For O as an interstitial, in the perfect crystal: its path is nearly flat, and in r²SCAN, PBEsol and RPBE the point that the search took for its top lies under its lowest form, so the energies count from that point, and the barrier is the size of their difference.", "r²SCAN": -2.61, "PBEsol": -2.53, "RPBE": -2.42}, {"member": "W (bcc)", "r²SCAN": -3.44, "PBEsol": -3.21, "RPBE": -3.15}], "agreement": {"margin": 0.05, "all methods": {"on_each_member's_sign": {"agree": 3, "disagree": 0}, "on_each_pair's_order": {"agree": 3, "disagree": 0}}, "PBEsol against r²SCAN": {"on_each_member's_sign": {"agree": 3, "disagree": 0}, "on_each_pair's_order": {"agree": 3, "disagree": 0}, "mean_difference": 0.11, "mean_absolute_difference_as_percent_of_the_mean_size": 4.5, "mean_absolute_difference_in_changes_between_members_as_percent_of_their_mean_size": 10.0}, "RPBE against r²SCAN": {"on_each_member's_sign": {"agree": 3, "disagree": 0}, "on_each_pair's_order": {"agree": 3, "disagree": 0}, "mean_difference": 0.23, "mean_absolute_difference_as_percent_of_the_mean_size": 9.3, "mean_absolute_difference_in_changes_between_members_as_percent_of_their_mean_size": 4.8}}}, {"quantity": "activation energy in the easiest direction less the perfect crystal's, in eV", "methods_and_checks": ["r²SCAN forms and saddles in the DFT code, from a learned potential's search, with the other methods as single points on those structures, scaled to their own lattices. They're at 0 K, with one defect in a small periodic cell. Each activation energy counts from the lowest state in its own cell, so a boundary that binds the mover can have a higher one than the crystal and still carry more. H, B, C, N and O were made to travel only as interstitials. This sort missed its lab check, of activation energies in metals. Differences between guests in one metal were off by 0.41 eV, or 148% of their measured size. Differences between metals' self-diffusion were off by 0.50 eV, or 54% of their measured size. Most guests' measurements are of the triple product, which includes segregation, and were compared with the route's top over the guest in the perfect crystal. The median of three of our higher-energy boundaries stood for a polycrystal. Each was taken in its easiest direction, though a real polycrystal needs the harder ones too."], "members": [{"member": "Cu (fcc)", "r²SCAN": -0.21, "PBEsol": -0.24, "RPBE": -0.16}, {"member": "Mo (bcc)", "note": "For O as an interstitial, in the perfect crystal: its path is nearly flat, and in r²SCAN, PBEsol and RPBE the point that the search took for its top lies under its lowest form, so the energies count from that point, and the barrier is the size of their difference.", "r²SCAN": 0.61, "PBEsol": 0.53, "RPBE": 0.48}, {"member": "W (bcc)", "r²SCAN": 0.69, "PBEsol": 0.54, "RPBE": 0.58}], "agreement": {"margin": 0.05, "all methods": {"on_each_member's_sign": {"agree": 3, "disagree": 0}, "on_each_pair's_order": {"agree": 2, "disagree": 0, "too_close_to_tell": 1}}, "PBEsol against r²SCAN": {"on_each_member's_sign": {"agree": 3, "disagree": 0}, "on_each_pair's_order": {"agree": 2, "disagree": 0, "too_close_to_tell": 1}, "mean_difference": -0.0867, "mean_absolute_difference_as_percent_of_the_mean_size": 17.2, "mean_absolute_difference_in_changes_between_members_as_percent_of_their_mean_size": 13.3}, "RPBE against r²SCAN": {"on_each_member's_sign": {"agree": 3, "disagree": 0}, "on_each_pair's_order": {"agree": 3, "disagree": 0}, "mean_difference": -0.0633, "mean_absolute_difference_as_percent_of_the_mean_size": 19.2, "mean_absolute_difference_in_changes_between_members_as_percent_of_their_mean_size": 20.0}}}, {"quantity": "activation energy of that mover's dilute flux in the easiest direction less the perfect crystal's, in eV (with the segregation energy counted)", "methods_and_checks": ["r²SCAN forms and saddles in the DFT code, from a learned potential's search, with the other methods as single points on those structures, scaled to their own lattices. They're at 0 K, with one defect in a small periodic cell. Each activation energy counts from the lowest state in its own cell, so a boundary that binds the mover can have a higher one than the crystal and still carry more. H, B, C, N and O were made to travel only as interstitials. This sort missed its lab check, of activation energies in metals. Differences between guests in one metal were off by 0.41 eV, or 148% of their measured size. Differences between metals' self-diffusion were off by 0.50 eV, or 54% of their measured size. Most guests' measurements are of the triple product, which includes segregation, and were compared with the route's top over the guest in the perfect crystal. The median of three of our higher-energy boundaries stood for a polycrystal. Each was taken in its easiest direction, though a real polycrystal needs the harder ones too."], "members": [{"member": "Cu (fcc)", "r²SCAN": -1.56, "PBEsol": -1.56, "RPBE": -1.29}, {"member": "Mo (bcc)", "note": "For O as an interstitial, in the perfect crystal: its path is nearly flat, and in r²SCAN, PBEsol and RPBE the point that the search took for its top lies under its lowest form, so the energies count from that point, and the barrier is the size of their difference.", "r²SCAN": -2.0, "PBEsol": -2.0, "RPBE": -1.94}, {"member": "W (bcc)", "r²SCAN": -2.75, "PBEsol": -2.68, "RPBE": -2.57}], "agreement": {"margin": 0.05, "all methods": {"on_each_member's_sign": {"agree": 3, "disagree": 0}, "on_each_pair's_order": {"agree": 3, "disagree": 0}}, "PBEsol against r²SCAN": {"on_each_member's_sign": {"agree": 3, "disagree": 0}, "on_each_pair's_order": {"agree": 3, "disagree": 0}, "mean_difference": 0.0233, "mean_absolute_difference_as_percent_of_the_mean_size": 1.1, "mean_absolute_difference_in_changes_between_members_as_percent_of_their_mean_size": 5.9}, "RPBE against r²SCAN": {"on_each_member's_sign": {"agree": 3, "disagree": 0}, "on_each_pair's_order": {"agree": 3, "disagree": 0}, "mean_difference": 0.17, "mean_absolute_difference_as_percent_of_the_mean_size": 8.1, "mean_absolute_difference_in_changes_between_members_as_percent_of_their_mean_size": 17.6}}}]}